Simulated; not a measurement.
{"formula": "Ba5ReN5", "space_group": "C2/m", "property": "Bader charges", "method": {"name": "r²SCAN+rVV10, with Bader's analysis of the density", "program": "our DFT code", "known_error": "In our tests on over 100 crystals, our DFT code's and VASP's mean charges of an element differed by 0.01 e in the median, and by about 0.3 e at most, in perchlorates, where our DFT code's match a calculation with all the electrons."}, "notes": ["Sites are numbered by element in the order of the structure's list, and are given only where an element's atoms differ by 0.05 e or more.", "A Bader charge is not an oxidation state: in a salt it's usually smaller, and in an alloy it also counts how the atoms share the space.", "Our own script averages the atoms' charges, and gives any maximum of the density on a bond between two like atoms of a non-metal or metalloid to those atoms.", "The values leave out spin–orbit coupling.", "The remaining notes are on the crystal's structure and ground state.", "r²SCAN+rVV10 can give a metal moments that are too large, or that the real one lacks, and can choose the wrong order."], "caution": "Some of these results are doubtful; see the notes after them.", "values": {"mean_charges_e": null}, "structure": {"cell": {"a": 10.576, "b": 12.004, "c": 9.514, "beta": 111.27}, "sites": [["Ba", "4i", 0.081, 0, 0.214], ["Ba", "4i", 0.3341, 0, 0.0125], ["Ba", "4i", 0.3805, 0, 0.6072], ["Ba", "8j", 0.1646, 0.2667, 0.7416], ["Re", "4g", 0, 0.2436, 0], ["N", "4i", 0.3473, 0, 0.3056], ["N", "8j", 0.0628, 0.3319, 0.1662], ["N", "8j", 0.1348, 0.1527, 0.9902]], "relaxed_in": "r²SCAN+rVV10", "starting_structure": "a guess, made by putting other elements into another crystal's structure, and relaxing or resizing it with learned potentials"}, "ground_state": {"method": "r²SCAN+rVV10", "program": "our DFT code", "energy_above_hull_meV_per_atom": 0, "magnetic_order": "ferromagnetic", "kind_of_order_is_decided_in_this_method": false}, "notes_on_the_results": {"notes": ["A run for this analysis departs from the ground state's: a moment differs by 0.89 μB. So one of the two isn't converged, or they are in different states. For that reason its figures, which follow, don't count as the crystal's values.", "Bader charges, in e, as each element's mean: Ba +1.13, Re +2.08 and N −1.55.", "Where an element's atoms differ, their charges by site are: Ba1 +1.19, Ba2 +1.36, Ba3 +1.20, Ba4 +0.94, N1 −1.80, N2 −1.49 and N3 −1.48.", "The atoms' regions have mean volumes, in Å³, of: Ba 35.9, Re 12.6 and N 17.9.", "The remaining notes are on the crystal's structure and ground state.", "The magnetic order is undecided, since a rougher run with opposed spins, which are slight within the atomic spheres, ended near or below parallel spins and wasn't followed up."]}, "run_times": {"this_property": ["Our DFT code, r²SCAN+rVV10 single point with Bader charges (22 atoms, 160 k-points, spin-polarised): 4.8 min on 16 vCPUs (Intel Xeon)."]}}